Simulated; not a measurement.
{"subject": "Diffusion of As in place of Si, with one Si vacancy, along the Σ11 (113)[1-10] symmetric tilt boundary of CoSi2 (fluorite)", "series": ["Vacancies, alone or with a guest, diffusing along the Σ11 (113)[1-10] symmetric tilt boundary of CoSi2 (fluorite), in which the moving element changes", "Diffusion of As in place of Si, with one Si vacancy, along grain boundaries of CoSi2 (fluorite), in which the boundary changes"], "method": "Plane-wave PAW r²SCAN, at a cutoff of 510 eV, with no spin–orbit coupling, zero-point energy, tunnelling or entropy. The periodic cell has 180 sites and one defect, 8.4 Å from its images. Its size is fixed, as are the atoms at its second boundary, 12.1 Å away. The perfect crystal's cell has 96 sites, and meshes that are about as dense. A learned potential proposed the defect's forms and the hops between them, some of several atoms at once, within about 4.5 Å of the boundary. An optimiser of ours then relaxed on r²SCAN's forces the forms that might be lowest, and the forms and saddles of the lowest routes, aiming at 0.03 eV/Å, on 4 k-points and with a Gaussian smearing of 0.25 eV. Those runs had no spin. It passed by those of the host's hops that the potential, corrected by the case's DFT results, put about 0.3 eV or more under their route's top. Hops in which atoms pass from site to site in a ring round the cell, or that take an antisite about half its width from the rest of the defect, were left out. Each relaxed hop was traced from end to end, in steps that move no atom by more than about 1 Å, so a short one may have no points but its ends and its top. No frequencies were calculated. Each energy is a single point on 25 k-points, with a search for lower electronic states, extrapolated from a smearing of 0.15 eV. There the program solves a few k-points and interpolates to the rest, and the search's trials take a coarser mesh. The other methods are such single points on r²SCAN's deciding structures, on 25 k-points, scaled to their own volume of CoSi2: PBEsol (390 eV, lengths × 0.9993) and RPBE (390 eV, lengths × 1.0144). Lengths, charges and moments are r²SCAN's. A route is a chain of hops that carries As on without end, at least partly along the named direction, and its migration barrier is its highest point over that defect's lowest form. A guest and its vacancy or extra atom travel together, within about half the cell's width, so routes on which they part are left out. Of the host's atoms only Si was sent from site to site, so forms and routes with antisites weren't sought, though any that turned up count. They could raise or lower the barrier. Each migration barrier counts from the lowest state in its own cell, so where the boundary binds the mover it can have a higher one than the crystal and still carry more.", "known_errors": "In random cases without a gap, a second search, twice as hard and on another potential, changed the easiest direction's value by 0.03 eV on average (2% of the mean value), and by over 0.1 eV in 4 of 32, and the other direction's by 0.02 eV on average (1% of the mean value), and by over 0.1 eV in 3 of 32. In tests, mostly of metals' grain boundaries, a new search in a cell of about twice the area changed the easiest direction's value by 0.15 eV on average (8% of the mean value), and by over 0.1 eV in 7 of 12, and the other direction's by 0.13 eV on average (6% of the mean value), and by over 0.1 eV in 3 of 11. One ordered boundary or interface at 0 K isn't a real one, which is more disordered and has many routes. ", "lab_check": "Too few measurements could be compared to pass or fail our migration barriers in conducting compounds. The mean error of r²SCAN was 1.56 eV for 3 loosely measured activation energies of guests in films of TiN (205% of their size, with all of ours too high). Such measurements disagree widely, and a film may have open gaps between its grains.", "clean_boundary": {"method": "r²SCAN", "crystal": "fluorite", "sigma": 11, "disorientation_deg": 50.48, "energy_J_m2": 1.024, "excess_volume_A": 0.06, "roomiest_hole_radius_A": 2.29, "roomiest_hole_radius_in_the_bulk_A": 2.3, "repeat_in_coincidence_cells": 2, "found_by": "A search of 2,272 trials on interatomic potentials, ranked by the learned PET-MAD, varied the grains' slide, the boundary's number of atoms and its repeat, at the crystal's composition. r²SCAN relaxed the lowest candidates, and this is the lowest of those that ended soundly, or the simplest that ties with it."}, "doubts": ["At the boundary a lone Si vacancy's lowest form has antisites in r²SCAN. Those weren't sought systematically beside the guest, so the pair may be only metastable, and its values don't compare with that vacancy's."], "in_the_perfect_crystal": [{"defect": "As in place of Si, with one Si vacancy", "searched": {"PET-MAD": {"starts": 105, "forms": 15, "paths": 30}, "r²SCAN": {"forms": 2, "paths": 2, "further_tops_looked_at": 1}}, "forms": [{"form": "A", "As": {"neighbours_A": {"Co": [2.29, 2.29, 2.32, 2.32], "Si": [2.7, 2.7, 2.7, 2.7, 2.74]}, "next_atom_beyond_those_A": 3.71, "Voronoi_volume_A3": 14.6, "from_the_nearest_Si_site_A": 0.03, "Bader_charge_e": -0.23}, "emptiest_Si_site_before_it_was_emptied": {"neighbours_A": {"Co": [2.3, 2.3, 2.3, 2.3], "Si": [2.66, 2.66, 2.66, 2.66, 2.66, 2.66]}, "next_atom_beyond_those_A": 3.76, "Voronoi_volume_A3": 13.5}, "nearest_atom_to_that_site_now_A": 2.15, "As_to_that_A": 2.63, "over_the_lowest_form_eV": {"r²SCAN": 0.0}}], "main_hops": [{"hop": 1, "between_forms": ["A", "one that isn't listed"], "atoms_that_move_A": [["Si", 2.75]], "Si_at_the_top": {"neighbours_A": {"Co": [2.12, 2.13]}, "next_atom_beyond_those_A": 2.62, "Voronoi_volume_A3": 15.6, "Bader_charge_e": 0.79}, "top_over_the_lowest_form_eV": {"r²SCAN": 1.96}}, {"hop": 2, "between_forms": ["A", "A"], "atoms_that_move_A": [["As", 2.6]], "As_at_the_top": {"neighbours_A": {"Co": [2.15, 2.15]}, "next_atom_beyond_those_A": 2.73, "Voronoi_volume_A3": 16.4, "Bader_charge_e": -0.03}, "top_over_its_two_ends_eV": {"r²SCAN": [2.01, 2.01]}, "top_over_the_lowest_form_eV": {"r²SCAN": 2.01}}], "lowest_route_in_any_direction": {"hops_in_a_repeat": 6, "repeat_A": 3.76, "highest_hop": 2, "migration_barrier_eV": {"r²SCAN": 2.01, "PBEsol": 1.76, "RPBE": 1.66}}}], "at_the_boundary": [{"defect": "As in place of Si, with one Si vacancy", "searched": {"PET-MAD": {"starts": 700, "forms": 304, "paths": 527}, "r²SCAN": {"forms": 33, "paths": 23, "further_tops_looked_at": 15}}, "forms": [{"form": "A", "As": {"height_A": 1.43, "neighbours_A": {"Co": [2.39, 2.46, 2.51, 2.56], "Si": [2.61, 2.7, 2.73, 2.88, 2.98]}, "next_atom_beyond_those_A": 3.29, "Voronoi_volume_A3": 16.4, "from_the_nearest_Si_site_A": 0.17}, "emptiest_Si_site_before_it_was_emptied": {"height_A": 1.13, "neighbours_A": {"Co": [2.2, 2.22, 2.46, 2.47], "Si": [2.27, 2.46, 2.52, 2.63, 2.68, 2.71]}, "next_atom_beyond_those_A": 3.42, "Voronoi_volume_A3": 12.1}, "nearest_atom_to_that_site_now_A": 2.01, "As_to_that_A": 2.36, "over_the_lowest_form_eV": {"r²SCAN": 0.0}}, {"form": "B", "As": {"height_A": 0.01, "neighbours_A": {"Co": [2.3, 2.3, 2.3, 2.4], "Si": [2.63, 2.68, 2.82, 2.88, 2.96]}, "next_atom_beyond_those_A": 3.42, "Voronoi_volume_A3": 15.4, "from_the_nearest_Si_site_A": 0.08}, "emptiest_Si_site_before_it_was_emptied": {"height_A": 1.13, "neighbours_A": {"Co": [2.2, 2.22, 2.46, 2.47], "Si": [2.27, 2.46, 2.52, 2.63, 2.68, 2.71]}, "next_atom_beyond_those_A": 3.42, "Voronoi_volume_A3": 12.1}, "nearest_atom_to_that_site_now_A": 2.03, "As_to_that_A": 2.7, "over_the_lowest_form_eV": {"r²SCAN": 0.17}}, {"form": "C", "As": {"height_A": 0.55, "neighbours_A": {"Co": [2.4, 2.4, 2.41], "Si": [2.65, 2.66, 2.74, 2.79, 2.89]}, "next_atom_beyond_those_A": 3.14, "Voronoi_volume_A3": 16.5, "from_the_nearest_Si_site_A": 0.57}, "emptiest_Si_site_before_it_was_emptied": {"height_A": 1.13, "neighbours_A": {"Co": [2.21, 2.22, 2.53], "Si": [2.24, 2.51, 2.53, 2.62, 2.77, 2.78]}, "next_atom_beyond_those_A": 3.57, "Voronoi_volume_A3": 13.5}, "nearest_atom_to_that_site_now_A": 1.68, "As_to_that_A": 1.68, "over_the_lowest_form_eV": {"r²SCAN": 0.64}}, {"form": "D", "As": {"height_A": 1.03, "neighbours_A": {"Co": [2.21, 2.27], "Si": [2.25]}, "next_atom_beyond_those_A": 2.5, "Voronoi_volume_A3": 15.6, "from_the_nearest_Si_site_A": 0.15, "moment_muB": 0.0}, "emptiest_Si_site_before_it_was_emptied": {"height_A": 0.04, "neighbours_A": {"Co": [2.28, 2.31, 2.34, 2.4], "Si": [2.57, 2.71, 2.73, 2.78, 2.81, 2.84]}, "next_atom_beyond_those_A": 3.5, "Voronoi_volume_A3": 14.8}, "nearest_atom_to_that_site_now_A": 2.34, "As_to_that_A": 2.7, "over_the_lowest_form_eV": {"r²SCAN": 1.23}}, {"form": "E", "As": {"height_A": 2.18, "neighbours_A": {"Co": [2.32, 2.36, 2.44, 2.55], "Si": [2.59, 2.66, 2.78, 2.83, 2.88]}, "next_atom_beyond_those_A": 3.2, "Voronoi_volume_A3": 15.9, "from_the_nearest_Si_site_A": 0.18}, "emptiest_Si_site_before_it_was_emptied": {"height_A": 1.49, "neighbours_A": {"Co": [2.26, 2.41, 2.42, 2.43], "Si": [2.49, 2.52, 2.6, 2.63, 2.83]}, "next_atom_beyond_those_A": 3.09, "Voronoi_volume_A3": 13.7}, "nearest_atom_to_that_site_now_A": 2.28, "As_to_that_A": 2.47, "over_the_lowest_form_eV": {"r²SCAN": 1.35}}, {"form": "F", "As": {"height_A": 1.45, "neighbours_A": {"Co": [2.31, 2.47, 2.47, 2.48], "Si": [2.53, 2.65, 2.71, 2.92]}, "next_atom_beyond_those_A": 3.13, "Voronoi_volume_A3": 16.0, "from_the_nearest_Si_site_A": 0.1}, "emptiest_Si_site_before_it_was_emptied": {"height_A": 2.29, "neighbours_A": {"Co": [2.28, 2.3, 2.32, 2.58], "Si": [2.57, 2.63, 2.63, 2.71, 2.71, 2.71]}, "next_atom_beyond_those_A": 3.45, "Voronoi_volume_A3": 13.8}, "nearest_atom_to_that_site_now_A": 2.22, "As_to_that_A": 2.56, "over_the_lowest_form_eV": {"r²SCAN": 1.39}}, {"form": "G", "As": {"height_A": 1.02, "neighbours_A": {"Co": [2.23, 2.28, 2.43, 2.57], "Si": [2.26, 2.53, 2.67, 2.74, 2.81]}, "next_atom_beyond_those_A": 3.54, "Voronoi_volume_A3": 13.8, "from_the_nearest_Si_site_A": 0.17, "moment_muB": 0.01}, "emptiest_Si_site_before_it_was_emptied": {"height_A": 0.04, "neighbours_A": {"Co": [2.28, 2.31, 2.34, 2.4], "Si": [2.57, 2.71, 2.73, 2.78, 2.81, 2.84]}, "next_atom_beyond_those_A": 3.5, "Voronoi_volume_A3": 14.8}, "nearest_atom_to_that_site_now_A": 2.41, "As_to_that_A": 2.54, "over_the_lowest_form_eV": {"r²SCAN": 1.61}}, {"form": "H", "As": {"height_A": 2.25, "neighbours_A": {"Co": [2.31, 2.33, 2.34, 2.61], "Si": [2.6, 2.67, 2.73, 2.77, 2.77, 2.81]}, "next_atom_beyond_those_A": 3.39, "Voronoi_volume_A3": 14.5, "from_the_nearest_Si_site_A": 0.06}, "emptiest_Si_site_before_it_was_emptied": {"height_A": 2.29, "neighbours_A": {"Co": [2.28, 2.29, 2.3, 2.64], "Si": [2.57, 2.6, 2.6, 2.68, 2.74, 2.75]}, "next_atom_beyond_those_A": 3.49, "Voronoi_volume_A3": 13.8}, "nearest_atom_to_that_site_now_A": 2.19, "As_to_that_A": 3.72, "over_the_lowest_form_eV": {"r²SCAN": 1.89}}], "main_hops": [{"hop": 1, "between_forms": ["one that isn't listed", "one that isn't listed"], "atoms_that_move_A": [["As", 2.51]], "As_at_the_top": {"height_A": 0.52, "neighbours_A": {"Co": [2.17, 2.17], "Si": [2.2]}, "next_atom_beyond_those_A": 2.65, "Voronoi_volume_A3": 15.6}, "top_over_the_lowest_form_eV": {"r²SCAN": 2.05}}, {"hop": 2, "between_forms": ["G", "B"], "atoms_that_move_A": [["As", 2.53]], "As_at_the_top": {"height_A": 0.5, "neighbours_A": {"Co": [2.17, 2.19], "Si": [2.21]}, "next_atom_beyond_those_A": 2.65, "Voronoi_volume_A3": 15.7}, "top_over_its_two_ends_eV": {"r²SCAN": [0.5, 1.94]}, "top_over_the_lowest_form_eV": {"r²SCAN": 2.11}}, {"hop": 3, "between_forms": ["D", "C"], "atoms_that_move_A": [["Si", 2.87]], "Si_at_the_top": {"height_A": 0.72, "neighbours_A": {"Co": [2.21, 2.76, 2.8], "As": [2.36], "Si": [2.61, 2.63, 2.7]}, "next_atom_beyond_those_A": 3.23, "Voronoi_volume_A3": 16.7, "moment_muB": -0.0}, "top_over_its_two_ends_eV": {"r²SCAN": [0.89, 1.48]}, "top_over_the_lowest_form_eV": {"r²SCAN": 2.12}}, {"hop": 4, "between_forms": ["F", "E"], "atoms_that_move_A": [["As", 2.39]], "As_at_the_top": {"height_A": 1.43, "neighbours_A": {"Co": [2.27, 2.28, 2.63, 2.76], "Si": [2.43]}, "next_atom_beyond_those_A": 2.94, "Voronoi_volume_A3": 16.9, "moment_muB": -0.03}, "top_over_its_two_ends_eV": {"r²SCAN": [1.1, 1.15]}, "top_over_the_lowest_form_eV": {"r²SCAN": 2.49}}, {"hop": 5, "between_forms": ["H", "E"], "atoms_that_move_A": [["Si", 2.47]], "Si_at_the_top": {"height_A": 1.74, "neighbours_A": {"Co": [2.15, 2.22], "Si": [2.45]}, "next_atom_beyond_those_A": 2.81, "Voronoi_volume_A3": 16.9}, "top_over_its_two_ends_eV": {"r²SCAN": [0.72, 1.26]}, "top_over_the_lowest_form_eV": {"r²SCAN": 2.61}}], "lowest_route_along_[1-10]": {"hops_in_a_repeat": 16, "repeat_A": {"[1-10]": 7.52, "[33-2]": 0.0}, "highest_hop": 3, "migration_barrier_eV": {"r²SCAN": 2.12, "PBEsol": 2.04, "RPBE": 1.85}}, "lowest_route_along_[33-2]": {"hops_in_a_repeat": 25, "repeat_A": {"[1-10]": 5.64, "[33-2]": 6.23}, "highest_hop": 5, "migration_barrier_eV": {"r²SCAN": 2.61, "PBEsol": 2.48, "RPBE": 2.23}}}], "result": {"in the perfect crystal": {"migration_barrier_eV": {"r²SCAN": 2.01, "PBEsol": 1.76, "RPBE": 1.66}}, "along [1-10]": {"migration_barrier_eV": {"r²SCAN": 2.12, "PBEsol": 2.04, "RPBE": 1.85}}, "along [33-2]": {"migration_barrier_eV": {"r²SCAN": 2.61, "PBEsol": 2.48, "RPBE": 2.23}}, "segregation_energy_eV_negative_if_bound": {"r²SCAN": -1.74, "PBEsol": -1.78, "RPBE": -1.55}, "easiest_top_over_the_lowest_state_in_the_perfect_crystal_eV": {"r²SCAN": 0.38, "PBEsol": 0.26, "RPBE": 0.3}, "easiest_direction_less_the_perfect_crystal_eV": {"r²SCAN": 0.11, "PBEsol": 0.28, "RPBE": 0.2}, "agreement": "The methods agree on the sign. In r²SCAN, PBEsol and RPBE the migration barrier is higher along the boundary. They span 0.17 eV, or 61% of the largest.", "with_the_segregation_energy_counted": {"about": "That difference plus the segregation energy is the change in the activation energy of the flux that this defect carries, while it's dilute and in equilibrium with the perfect crystal. A strongly bound one soon fills its sites, and then gains less. Another defect may carry more.", "easiest_direction_less_the_perfect_crystal_eV": {"r²SCAN": -1.63, "PBEsol": -1.5, "RPBE": -1.36}, "agreement": "The methods agree on the sign. In r²SCAN, PBEsol and RPBE that flux has a lower activation energy along the boundary. They span 0.27 eV, or 17% of the largest."}, "log10_rates": {"about": "The common logarithm of (kT/h) exp(−E/kT), per second, with that migration barrier as E. The prefactor is assumed, and entropies and correlation are left out, so it may be off by a few powers of ten. It's for a defect that is already there.", "at_100_C": {"easiest direction": {"r²SCAN": -15.7, "PBEsol": -14.7, "RPBE": -12.1, "spread": 3.6}, "perfect crystal": {"r²SCAN": -14.3, "PBEsol": -10.9, "RPBE": -9.5, "spread": 4.8}}, "at_400_C": {"easiest direction": {"r²SCAN": -2.7, "PBEsol": -2.1, "RPBE": -0.7, "spread": 2.0}, "perfect crystal": {"r²SCAN": -1.9, "PBEsol": -0.0, "RPBE": 0.7, "spread": 2.6}}}}, "structures": {"of": "As in place of Si, with one Si vacancy, at the boundary, relaxed in r²SCAN", "cell_A": [[9.3966, 6.233, 0.0], [-5.638, 6.233, 0.0], [0.0, 0.0, 24.167]], "boundary_at_z_A": 12.08, "symbols": "Co Co Co Co Co Co Si Si Si Si Si Si Si Si Si Si Si Si Si Si Si Si Si Si Si Si Co Co Co Co Co Co Co Co Co Co Co Co Co Co Co Co Co Co Co Co Co Co Co Co Co Co Co Co Co Co Co Co Co Co Co Co Co Co Co Co Co Co Co Co Co Co Co Co Co Co Co Co Co Co Si Si Si Si Si Si Si Si Si Si Si Si Si Si Si Si Si Si Si Si Si Si Si Si Si Si Si Si Si Si Si Si Si Si Si Si Si Si Si Si Si Si Si Si Si Si Si Si Si Si Si Si Si Si Si Si Si Si Si Si Si Si Si Si Si Si Si Si Si Si Si Si Si Si Si Si Si Si Si Si Si Si Si Si Si Si Si Si Si Si Si Si Si Si Si Si Si Si As", "lowest_form_A": [[7.51, 2.23, 22.85], [1.81, 0.6, 24.09], [5.7, 0.65, 24.14], [9.39, 8.46, 22.85], [3.69, 6.83, 24.09], [7.58, 6.89, 24.14], [5.77, 3.02, 0.04], [1.75, 3.0, 0.04], [3.74, 4.72, 1.1], [7.53, 4.78, 1.14], [3.75, 0.21, 1.38], [7.53, 0.15, 1.49], [1.9, 6.19, 22.57], [3.75, 0.09, 22.69], [7.52, 4.69, 23.04], [3.75, 4.53, 23.04], [7.65, 9.26, 0.04], [3.63, 9.23, 0.04], [5.62, 10.95, 1.1], [9.41, 11.02, 1.14], [5.63, 6.44, 1.38], [9.41, 6.39, 1.49], [3.78, 12.42, 22.57], [5.63, 6.33, 22.69], [9.4, 10.92, 23.04], [5.63, 10.76, 23.04], [5.65, 4.11, 2.03], [1.87, 4.05, 2.06], [3.77, 1.21, 3.46], [7.52, 1.22, 3.48], [3.77, 4.64, 5.26], [7.52, 4.65, 5.28], [1.89, 1.76, 6.73], [5.65, 1.77, 6.78], [5.64, 5.2, 8.51], [1.91, 5.2, 8.54], [7.54, 2.36, 9.99], [3.75, 2.28, 10.02], [1.9, 4.03, 10.79], [7.58, 5.64, 12.06], [3.65, 5.56, 12.2], [3.75, 2.1, 14.13], [7.54, 2.18, 14.1], [5.63, 5.01, 15.56], [1.87, 5.01, 15.58], [5.64, 1.6, 17.32], [1.87, 1.59, 17.34], [7.52, 4.49, 18.8], [3.75, 4.47, 18.85], [3.76, 1.05, 20.58], [7.51, 1.06, 20.59], [1.85, 3.91, 22.08], [5.66, 3.96, 22.09], [7.52, 10.35, 2.04], [3.75, 10.28, 2.06], [5.65, 7.45, 3.45], [9.4, 7.45, 3.48], [5.64, 10.87, 5.26], [9.4, 10.88, 5.28], [3.76, 7.99, 6.73], [7.53, 8.01, 6.76], [7.53, 11.43, 8.52], [3.76, 11.43, 8.53], [9.45, 8.59, 9.99], [5.65, 8.59, 9.99], [3.75, 10.26, 10.79], [9.45, 11.86, 12.03], [5.57, 11.85, 12.05], [5.57, 8.36, 14.05], [9.38, 8.41, 14.13], [7.49, 11.24, 15.52], [3.75, 11.24, 15.55], [7.49, 7.83, 17.31], [3.76, 7.82, 17.33], [9.38, 10.72, 18.8], [5.63, 10.7, 18.84], [5.64, 7.28, 20.59], [9.39, 7.3, 20.59], [3.73, 10.14, 22.08], [7.54, 10.19, 22.1], [5.64, 1.8, 2.29], [1.89, 1.77, 2.29], [3.77, 3.5, 3.28], [7.51, 3.5, 3.3], [1.88, 5.2, 4.05], [5.65, 5.2, 4.06], [1.89, 0.66, 4.73], [5.64, 0.67, 4.76], [3.78, 2.33, 5.55], [7.52, 2.34, 5.56], [1.89, 4.08, 6.45], [5.64, 4.07, 6.46], [3.76, 5.76, 7.25], [7.53, 5.76, 7.26], [7.55, 1.21, 7.98], [3.77, 1.2, 7.96], [1.9, 2.87, 8.69], [5.66, 2.9, 8.76], [7.46, 4.63, 9.68], [3.82, 4.54, 9.63], [7.66, 0.12, 10.61], [1.89, 1.56, 10.95], [5.68, 1.68, 10.95], [3.65, 3.19, 12.14], [7.65, 3.25, 12.1], [5.64, 1.51, 13.19], [1.86, 1.46, 13.22], [5.6, 6.05, 13.53], [1.87, 6.09, 13.59], [3.74, 4.43, 14.38], [7.49, 4.47, 14.34], [5.63, 2.74, 15.35], [1.88, 2.74, 15.37], [7.52, 1.04, 16.1], [3.75, 1.02, 16.14], [7.51, 5.58, 16.8], [3.76, 5.57, 16.82], [5.63, 3.9, 17.64], [1.87, 3.9, 17.64], [7.52, 2.18, 18.5], [3.76, 2.17, 18.52], [5.64, 0.5, 19.33], [1.86, 0.49, 19.34], [1.87, 5.04, 20.03], [5.64, 5.04, 20.03], [7.51, 3.38, 20.76], [3.76, 3.34, 20.82], [1.95, 1.62, 21.76], [5.56, 1.64, 21.78], [7.52, 8.04, 2.29], [3.76, 8.0, 2.29], [5.65, 9.73, 3.28], [9.39, 9.73, 3.3], [3.76, 11.43, 4.06], [7.52, 11.44, 4.06], [3.77, 6.89, 4.73], [7.52, 6.9, 4.75], [5.65, 8.57, 5.55], [9.4, 8.57, 5.56], [3.76, 10.3, 6.46], [7.52, 10.31, 6.45], [5.64, 11.98, 7.26], [9.43, 11.99, 7.28], [9.41, 7.44, 7.96], [5.64, 7.46, 7.95], [3.77, 9.08, 8.74], [7.52, 9.14, 8.74], [9.36, 10.9, 9.71], [5.72, 10.85, 9.71], [9.36, 6.3, 10.51], [7.54, 12.39, 10.62], [3.71, 7.74, 12.96], [7.55, 8.03, 10.96], [5.47, 9.48, 12.08], [9.51, 9.48, 12.12], [7.5, 7.74, 13.18], [7.52, 12.25, 13.45], [3.74, 12.31, 13.56], [5.62, 10.67, 14.33], [9.38, 10.7, 14.36], [7.47, 8.97, 15.33], [3.76, 8.94, 15.33], [9.38, 7.26, 16.12], [5.61, 7.26, 16.09], [9.37, 11.81, 16.8], [5.63, 11.8, 16.82], [7.5, 10.14, 17.62], [3.76, 10.13, 17.62], [9.38, 8.41, 18.5], [5.63, 8.4, 18.52], [7.52, 6.73, 19.32], [3.75, 6.73, 19.33], [3.75, 11.28, 20.03], [7.52, 11.28, 20.03], [9.38, 9.61, 20.76], [5.64, 9.57, 20.82], [3.83, 7.85, 21.76], [7.44, 7.88, 21.78], [5.52, 6.23, 10.66]], "top_of_the_easiest_route_A": [[7.51, 2.23, 22.85], [1.81, 0.6, 24.09], [5.7, 0.65, 24.14], [9.39, 8.46, 22.85], [3.69, 6.83, 24.09], [7.58, 6.89, 24.14], [5.77, 3.02, 0.04], [1.75, 3.0, 0.04], [3.74, 4.72, 1.1], [7.53, 4.78, 1.14], [3.75, 0.21, 1.38], [7.53, 0.15, 1.49], [1.9, 6.19, 22.57], [3.75, 0.09, 22.69], [7.52, 4.69, 23.04], [3.75, 4.53, 23.04], [7.65, 9.26, 0.04], [3.63, 9.23, 0.04], [5.62, 10.95, 1.1], [9.41, 11.02, 1.14], [5.63, 6.44, 1.38], [9.41, 6.39, 1.49], [3.78, 12.42, 22.57], [5.63, 6.33, 22.69], [9.4, 10.92, 23.04], [5.63, 10.76, 23.04], [5.64, 4.11, 2.03], [1.87, 4.05, 2.05], [3.76, 1.22, 3.45], [7.52, 1.22, 3.48], [3.75, 4.64, 5.25], [7.52, 4.65, 5.27], [1.9, 1.78, 6.76], [5.63, 1.77, 6.74], [5.62, 5.23, 8.48], [1.84, 5.2, 8.52], [7.55, 2.37, 9.87], [3.78, 2.41, 10.05], [1.89, 4.06, 10.79], [7.37, 5.56, 11.96], [3.62, 5.71, 12.04], [3.77, 2.11, 14.07], [7.51, 2.07, 14.26], [5.63, 5.02, 15.53], [1.88, 4.99, 15.56], [5.64, 1.59, 17.34], [1.89, 1.59, 17.33], [7.52, 4.49, 18.8], [3.76, 4.47, 18.85], [3.76, 1.05, 20.59], [7.51, 1.06, 20.59], [1.85, 3.9, 22.08], [5.66, 3.96, 22.1], [7.52, 10.34, 2.03], [3.75, 10.28, 2.06], [5.65, 7.45, 3.45], [9.4, 7.45, 3.49], [5.64, 10.88, 5.26], [9.4, 10.88, 5.26], [3.76, 8.0, 6.71], [7.52, 8.02, 6.77], [7.53, 11.45, 8.52], [3.78, 11.44, 8.51], [9.44, 8.54, 10.01], [5.61, 8.56, 10.01], [3.78, 10.25, 10.74], [9.45, 11.77, 12.06], [5.54, 11.82, 12.05], [5.63, 8.38, 14.12], [9.4, 8.36, 14.13], [7.51, 11.25, 15.53], [3.74, 11.24, 15.55], [7.52, 7.83, 17.33], [3.76, 7.82, 17.35], [9.39, 10.72, 18.81], [5.64, 10.7, 18.84], [5.64, 7.28, 20.59], [9.4, 7.3, 20.59], [3.73, 10.14, 22.08], [7.54, 10.19, 22.1], [5.64, 1.8, 2.29], [1.88, 1.77, 2.29], [3.77, 3.5, 3.28], [7.5, 3.5, 3.29], [1.88, 5.2, 4.04], [5.64, 5.21, 4.06], [1.89, 0.66, 4.74], [5.63, 0.67, 4.73], [3.76, 2.34, 5.54], [7.51, 2.34, 5.55], [1.87, 4.08, 6.44], [5.63, 4.08, 6.44], [3.73, 5.76, 7.24], [7.53, 5.76, 7.25], [7.5, 1.21, 7.93], [3.79, 1.23, 8.02], [1.91, 2.89, 8.71], [5.63, 2.9, 8.73], [7.46, 4.66, 9.65], [3.79, 4.7, 9.66], [7.34, 0.16, 10.52], [5.57, 6.24, 10.55], [1.93, 1.59, 10.96], [6.13, 3.16, 11.37], [3.63, 3.34, 12.12], [1.87, 1.42, 13.21], [5.58, 6.06, 13.49], [1.88, 6.03, 13.57], [3.76, 4.42, 14.38], [7.5, 4.38, 14.28], [5.6, 2.73, 15.36], [1.9, 2.71, 15.35], [7.52, 0.99, 16.19], [3.76, 1.03, 16.12], [7.5, 5.57, 16.77], [3.77, 5.56, 16.83], [5.63, 3.91, 17.63], [1.88, 3.89, 17.64], [7.52, 2.18, 18.52], [3.76, 2.17, 18.52], [5.64, 0.5, 19.33], [1.88, 0.49, 19.33], [1.87, 5.04, 20.04], [5.64, 5.04, 20.04], [7.51, 3.38, 20.76], [3.76, 3.34, 20.83], [1.95, 1.62, 21.76], [5.56, 1.64, 21.78], [7.52, 8.04, 2.29], [3.76, 8.0, 2.29], [5.65, 9.73, 3.28], [9.38, 9.73, 3.29], [3.76, 11.43, 4.05], [7.52, 11.44, 4.06], [3.76, 6.89, 4.72], [7.51, 6.91, 4.75], [5.65, 8.57, 5.55], [9.41, 8.57, 5.57], [3.76, 10.31, 6.43], [7.52, 10.32, 6.46], [5.64, 11.99, 7.26], [9.39, 11.99, 7.25], [9.41, 7.44, 7.96], [5.63, 7.46, 7.95], [3.78, 9.12, 8.66], [7.52, 9.16, 8.76], [9.31, 10.86, 9.73], [5.74, 10.88, 9.74], [9.36, 6.28, 10.53], [7.61, 12.48, 10.6], [3.67, 7.88, 10.96], [7.5, 7.93, 10.95], [5.5, 9.46, 12.12], [9.53, 9.43, 12.13], [7.5, 7.7, 13.18], [3.72, 7.75, 13.23], [7.49, 12.2, 13.43], [3.7, 12.24, 13.5], [5.63, 10.67, 14.37], [9.39, 10.67, 14.36], [7.51, 8.97, 15.35], [3.76, 8.97, 15.38], [9.4, 7.26, 16.14], [5.64, 7.26, 16.13], [9.39, 11.8, 16.8], [5.63, 11.8, 16.81], [7.51, 10.14, 17.62], [3.76, 10.14, 17.63], [9.4, 8.41, 18.51], [5.64, 8.4, 18.52], [7.52, 6.73, 19.33], [3.75, 6.72, 19.35], [3.75, 11.28, 20.03], [7.52, 11.28, 20.04], [9.39, 9.61, 20.76], [5.64, 9.57, 20.82], [3.83, 7.86, 21.76], [7.44, 7.88, 21.78], [5.72, 1.49, 12.98]]}, "run_times": ["search for forms and paths on the learned potential PET-MAD (179 atoms): 10,194 s on 16 vCPUs (AMD EPYC).", "r²SCAN relaxations of forms, paths and saddles in the DFT code, 16 runs (179 atoms): 25 to 122 s each on one H100.", "force constants on the learned potential PET-MAD, from which DFT's optimiser starts, 12 runs (179 atoms): 87 to 490 s each on 8 vCPUs (AMD EPYC, Intel Xeon).", "search for forms and paths on the learned potential PET-MAD, 9 runs (95 to 179 atoms): 3 to 934 s each on 8 vCPUs (AMD EPYC, Intel Xeon).", "r²SCAN single point, with a search for lower electronic states, in the DFT code, 14 runs (179 to 180 atoms): 57 to 86 s each on one H100.", "PBEsol stresses of the perfect crystal, for its lattice, in the DFT code (3 atoms): 6 s on 16 vCPUs (AMD EPYC).", "PBEsol single point, with a search for lower electronic states, in the DFT code, 5 runs (179 to 180 atoms): 24 to 28 s each on one H100.", "RPBE stresses of the perfect crystal, for its lattice, in the DFT code (3 atoms): 6 s on 16 vCPUs (AMD EPYC).", "RPBE single point, with a search for lower electronic states, in the DFT code, 4 runs (179 atoms): 25 to 29 s each on one H100.", "RPBE single point, with a search for lower electronic states, in the DFT code (180 atoms): 26 s on one H200.", "r²SCAN relaxations of forms, paths and saddles in the DFT code, 4 runs (95 atoms): 255 to 757 s each on 8 vCPUs (AMD EPYC 9755).", "r²SCAN single point, with a search for lower electronic states, in the DFT code, 4 runs (95 to 96 atoms): 340 to 741 s each on 8 vCPUs (AMD EPYC, AMD EPYC 9755).", "PBEsol single point, with a search for lower electronic states, in the DFT code, 4 runs (95 to 96 atoms): 124 to 232 s each on 8 vCPUs (AMD EPYC, AMD EPYC 9755).", "RPBE single point, with a search for lower electronic states, in the DFT code, 4 runs (95 to 96 atoms): 131 to 523 s each on 8 vCPUs (AMD EPYC, Intel Xeon)."]}